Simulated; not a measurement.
{"series": "Adsorption of SiF4 on metals with adsorbed O", "what_changes": "the metal, with its usual cover of O", "about": "These values are gathered from the members' own records, and the series may have further members that aren't given here. A pair of members is compared in the methods that have both. The methods disagree on it if two put it in opposite orders, each by more than any stated margin, and it's otherwise too close to tell if one is within that margin. Signs are counted likewise. A percentage is null where the mean size is within the margin. Agreement between methods doesn't show that they're right.", "quantities": [{"quantity": "adsorption energy, in eV", "methods_and_checks": ["Plane-wave PAW DFT, with one adsorbate in a periodic slab's cell. A learned potential proposed the poses, r²SCAN+rVV10 relaxed the best, and the other functionals took its lowest structure, which they relaxed again on metals and left as it was elsewhere, so another form may be lower in them. Each value is for the lowest structure found in which the adsorbate stays whole, counted from the clean slab and the free adsorbate, and is negative for binding. A member that reacted in every start, or in effect in its lowest structure, is missing. Reactions weren't searched for and no barrier was calculated, so a member with no remark on a lower product may be only metastable too. Members can also differ in their cell, as each one's coverage shows, and unlike surfaces in their slab's thickness and in how fully they're ended."], "members": [{"member": "Mo(110), with half a layer of O in threefold hollows (2×1)", "note": "0.9 per nm²; Si bonded to the surface's O at 1.72 Å, with 1 Si–F bond much stretched; the search also met a lower product of a reaction, at -0.84 eV in r²SCAN+rVV10; its class is unchecked against measurements; its own record has a doubt", "r²SCAN+rVV10": -0.44, "rev-vdW-DF2": -0.18}, {"member": "Ru(0001), with a quarter layer of O in hcp hollows (2×2)", "note": "1.0 per nm²; F partly bonded to the surface's Ru at 2.52 Å; its class is unchecked against measurements", "r²SCAN+rVV10": -0.46, "rev-vdW-DF2": -0.28, "vdW-DF2": -0.3}, {"member": "W(110), with half a layer of O in threefold hollows (2×1)", "note": "0.9 per nm²; no bond to the surface; its class is unchecked against measurements", "r²SCAN+rVV10": -0.38, "rev-vdW-DF2": -0.26, "vdW-DF2": -0.3}, {"member": "Ir(111), with a quarter layer of O in fcc hollows (2×2)", "note": "1.0 per nm²; no bond to the surface; its class is unchecked against measurements", "r²SCAN+rVV10": -0.38, "rev-vdW-DF2": -0.25, "vdW-DF2": -0.29}], "agreement": {"margin": 0.05, "all methods": {"on_each_member's_sign": {"agree": 4, "disagree": 0}, "on_each_pair's_order": {"agree": 0, "disagree": 2, "too_close_to_tell": 4}}, "rev-vdW-DF2 against r²SCAN+rVV10": {"on_each_member's_sign": {"agree": 4, "disagree": 0}, "on_each_pair's_order": {"agree": 0, "disagree": 2, "too_close_to_tell": 4}, "mean_difference": 0.172, "mean_absolute_difference_as_percent_of_the_mean_size": 41.6, "mean_absolute_difference_in_changes_between_members_as_percent_of_their_mean_size": 156.7}, "vdW-DF2 against r²SCAN+rVV10": {"on_each_member's_sign": {"agree": 3, "disagree": 0}, "on_each_pair's_order": {"agree": 0, "disagree": 0, "too_close_to_tell": 3}, "mean_difference": 0.11, "mean_absolute_difference_as_percent_of_the_mean_size": 27.0, "mean_absolute_difference_in_changes_between_members_as_percent_of_their_mean_size": 100.0}}}]}